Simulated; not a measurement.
{"material": "I4₁/a CaMoO₄(001) on P4₂/nmc ZrO₂(001)", "family": "junctions of semiconductors and insulators", "design": {"substrate": "ZrO2 P4_2/nmc", "film": "CaMoO4", "fit": 1}, "method": "One abrupt interface between two stoichiometric slabs in vacuum, at 0 K, with the film strained to the substrate. Indices are on the axes of each space group's standard setting. Each crystal was relaxed beforehand in r²SCAN+rVV10 in VASP. The learned potential PET-MAD ranked its faces and endings, and with D3 chose the arrangement, and but for magnetic metals and some other magnets set the film's thinning and inner displacements and each slab's far face, which DFT holds as they are. r²SCAN+rVV10 in our DFT code (PAW, 480 eV, dipole correction) relaxed up to 6 Å on each side of the interface, and the same atoms of each slab alone, for up to three pairs of endings. The values are those of the pair with the highest work of separation less the cost of its two cuts, which is the potential's less what the bare slabs gain in DFT. Band edges are those of the unstrained bulk crystals in HSE06, plus any spin–orbit shift from r²SCAN in VASP, lined up by the atoms' potentials in each slab's middle, and followed to the interface along any field there.", "check_against_measurements": {"summary": "The valence offsets were compared with published measurements on 103 pairs, whatever face was measured, and the conduction offsets on 40, many of them derived from measured gaps. They were 0.91 and 0.93 eV off (root mean square). Half of the valence offsets were within 0.38 eV, but 19 missed by over 1 eV, and the worst by 3.9 eV. Sorted afterwards, those with a face that is said to be made neutral by a partly filled plane, or with a warning of a field, did no better than predicting no change, and those with a gap of over 6 eV were about 1.2 eV off. The work and the dipole are unchecked. About a fifth of the library was added after this comparison: most of its magnets, ordered alloys and semimetals, every crystal of over 24 atoms, and those with Pr, Nd or a noble gas.", "properties": {"valence offset": {"bar": "missed, with a mean error in a change of 0.92 eV, against a bar of 0.35 and 1.76 for predicting no change", "least_change_taken_as_resolved": "0.95 eV"}, "conduction offset": {"bar": "missed, with a mean error in a change of 0.70 eV, against a bar of 0.35 and 1.42 for predicting no change", "least_change_taken_as_resolved": "0.95 eV"}}}, "known_limit": "Our DFT code often warns that a k-mesh, which is shifted off Γ, lacks the crystal's symmetry. For 107 bulk crystals with that warning, the HSE06 gaps were within 0.1 eV of VASP's. Its effect on the slabs is untested.", "warnings": ["Nothing tests how far the two crystals would react in time, or whether this interface could be grown. Other faces, endings or oxygen contents can give very different values."], "substrate": {"formula": "ZrO2", "space_group": "P4_2/nmc", "lattice_lengths_A": [3.596, 3.596, 5.201], "face": "(001)", "cells_in_the_ending": 1, "outer_planes_before_relaxing": "O, Zr at 1.0 Å, O at 2.1 Å, O at 2.6 Å", "on_the_relaxed_bare_face": "each element's outermost atom lies at a depth of 0.0 Å for O and 0.9 Å for Zr", "hse06_gap_eV": 5.69, "r2scan_rvv10_gap_without_spin_orbit_coupling_eV": 4.58, "spin_orbit_coupling_included": true, "bare_ionisation_energy_eV": 8.9, "bare_electron_affinity_eV": 3.21}, "film": {"formula": "CaMoO4", "space_group": "I4_1/a", "lattice_lengths_A": [5.209, 5.209, 11.305], "face": "(001)", "cells_in_the_ending": 1, "outer_planes_before_relaxing": "O₂, CaMo at 1.0 Å, O₂ at 1.9 Å, O₂ at 2.8 Å", "on_the_relaxed_bare_face": "each element's outermost atom lies at a depth of 0.0 Å for O, 1.0 Å for Mo and 1.0 Å for Ca", "note": "The lattice lengths are the unstrained crystal's, and the bare levels the strained film's.", "hse06_gap_eV": 4.82, "r2scan_rvv10_gap_without_spin_orbit_coupling_eV": 3.75, "spin_orbit_coupling_included": true, "bare_ionisation_energy_eV": 8.52, "bare_electron_affinity_eV": 3.7}, "fit": "1 cell of CaMoO₄(001) on 2 of ZrO₂(001), with [010] along [110], in 25.9 Å² and 84 atoms; the film is strained by −2.4% and −2.4% in the plane and +1.9% along its normal", "values": {"valence_offset_eV": -0.33, "conduction_offset_eV": -1.2, "work_of_separation_J_per_m2": 2.08, "shortest_distance_across_A": 2.36, "interface_dipole_eV": -0.71, "alignment": "staggered (type II), with the lower conduction edge in CaMoO₄ and the higher valence edge in ZrO₂"}, "standard_errors": {}, "definitions": {"valence_offset_eV": "The film's valence edge less the substrate's.", "conduction_offset_eV": "The film's conduction edge less the substrate's.", "work_of_separation_J_per_m2": "The energy to part the interface into two relaxed slabs, with the film still strained.", "shortest_distance_across_A": "The shortest distance between an atom of the substrate and one of the film.", "interface_dipole_eV": "How far joining raises the film's levels against the substrate's, from where a common vacuum level puts them."}, "search": ["the learned potential PET-MAD, with D3's dispersion, relaxed 32 placings, and has a work of separation of 2.04 J/m² for this one", "ZrO₂ ends, before relaxing and in one cell of its face, in O, Zr at 1.0 Å, O at 2.1 Å, O at 2.6 Å", "CaMoO₄ ends, before relaxing and in one cell of its face, in O₂, CaMo at 1.0 Å, O₂ at 1.9 Å, O₂ at 2.8 Å"], "other_endings": [], "bonding": "shortest distance across 2.36 Å (O–Zr, the film's atom first); contacts within 1.17 times their covalent radii and 0.7 Å of both atoms' shortest: O–Zr 15.5 per nm² at 2.36–2.56 Å, Ca–O 7.7 per nm² at 2.44 Å, Mo–O 7.7 per nm² at 2.45 Å", "structure": {"cell_A": [[3.596, 3.596, 0.0], [-3.596, 3.596, 0.0], [0.0, 0.0, 51.2]], "symbols": "O Zr O O Zr O O Zr O O Zr O O Zr O O Zr O O Zr O O Zr O O Zr O O Zr O O Zr O O Zr O O Zr O O Zr O O O Ca Mo O O O O Ca Mo O O O O Ca Mo O O O O Ca Mo O O O O Ca Mo O O O O Ca Mo O O O O Ca Mo O O", "substrate_atoms": 42, "positions_from_the_learned_potential_A": [[-1.82, 3.6, 6.79], [1.78, 1.8, 7.73], [-0.02, 1.81, 8.67], [-1.81, 3.6, 9.4], [3.58, 3.6, 10.37], [-0.01, 1.8, 11.38], [-1.8, 3.6, 11.98], [1.8, 1.8, 12.99], [-0.0, 1.8, 14.03], [-1.8, 3.6, 14.55], [0.0, 0.0, 15.59], [-0.0, 1.8, 16.64], [-1.8, 3.6, 17.15], [1.8, 1.8, 18.2], [-0.0, 1.8, 19.22], [-1.79, 3.61, 19.78], [0.0, 7.19, 20.8], [-0.02, 1.8, 21.81], [-1.82, 3.59, 22.42], [1.79, 1.8, 23.39], [0.04, 1.9, 24.4], [1.78, 3.6, 6.79], [1.78, 5.4, 7.73], [-0.02, 5.4, 8.67], [1.78, 3.6, 9.4], [-0.02, 3.6, 10.37], [-0.01, 5.4, 11.38], [1.8, 3.6, 11.98], [1.8, 5.39, 12.99], [-0.0, 5.39, 14.03], [1.8, 3.6, 14.55], [-0.0, 3.6, 15.59], [-0.0, 5.39, 16.64], [1.8, 3.6, 17.15], [1.8, 5.39, 18.2], [0.0, 5.41, 19.22], [1.79, 3.6, 19.78], [0.0, 3.6, 20.81], [-0.0, 5.39, 21.81], [1.79, 3.6, 22.42], [1.79, 5.39, 23.44], [-0.05, 5.28, 24.4], [-0.22, 2.15, 44.41], [0.21, 5.02, 44.41], [-0.0, 7.18, 43.38], [-0.0, 3.59, 43.43], [-1.51, 3.88, 42.51], [1.5, 3.3, 42.51], [-0.34, 1.49, 41.53], [0.33, 5.68, 41.53], [-1.8, 5.39, 40.58], [1.79, 5.39, 40.57], [-1.49, 3.24, 39.6], [1.49, 3.94, 39.6], [-0.3, 5.73, 38.66], [0.3, 1.44, 38.66], [-0.0, 3.59, 37.68], [-0.0, 7.18, 37.68], [2.14, 3.89, 36.7], [-2.15, 3.29, 36.7], [-0.35, 5.08, 35.78], [0.35, 2.09, 35.78], [1.79, 5.39, 34.8], [-1.8, 5.39, 34.8], [2.1, 3.24, 33.82], [-2.1, 3.94, 33.82], [-0.3, 2.14, 32.9], [0.3, 5.04, 32.9], [-0.0, 7.18, 31.92], [-0.0, 3.59, 31.92], [-1.45, 3.89, 30.94], [1.44, 3.29, 30.94], [-0.34, 1.45, 30.0], [0.34, 5.73, 29.99], [1.79, 1.79, 29.02], [1.79, 5.39, 29.05], [-1.43, 3.24, 28.09], [1.43, 3.95, 28.08], [-0.26, 5.84, 27.06], [0.26, 1.35, 27.05], [-0.0, 3.59, 26.18], [3.59, 3.59, 25.96], [1.99, 3.71, 25.09], [-2.0, 3.47, 25.09]], "relaxed_positions_A": [[-1.82, 3.6, 6.79], [1.78, 1.8, 7.73], [-0.02, 1.81, 8.67], [-1.81, 3.6, 9.4], [3.58, 3.6, 10.37], [-0.01, 1.8, 11.38], [-1.8, 3.6, 11.98], [1.8, 1.8, 12.99], [0.0, 1.8, 14.03], [-1.8, 3.6, 14.55], [0.0, 0.0, 15.59], [0.0, 1.8, 16.64], [-1.8, 3.6, 17.15], [1.8, 1.8, 18.2], [-0.0, 1.8, 19.22], [-1.8, 3.6, 19.78], [-0.0, 7.19, 20.8], [-0.01, 1.8, 21.81], [-1.81, 3.59, 22.41], [1.79, 1.8, 23.39], [0.04, 1.9, 24.41], [1.78, 3.6, 6.79], [1.78, 5.4, 7.73], [-0.02, 5.4, 8.67], [1.78, 3.6, 9.4], [-0.02, 3.6, 10.37], [-0.01, 5.4, 11.38], [1.8, 3.6, 11.98], [1.8, 5.39, 12.99], [0.0, 5.39, 14.03], [1.8, 3.6, 14.55], [0.0, 3.6, 15.59], [0.0, 5.39, 16.64], [1.8, 3.6, 17.15], [1.8, 5.39, 18.2], [0.0, 5.4, 19.22], [1.79, 3.6, 19.78], [-0.0, 3.59, 20.81], [-0.0, 5.39, 21.81], [1.8, 3.6, 22.41], [1.8, 5.39, 23.44], [-0.05, 5.28, 24.41], [-0.22, 2.15, 44.38], [0.21, 5.02, 44.38], [-0.0, 7.18, 43.35], [-0.0, 3.59, 43.4], [-1.51, 3.88, 42.47], [1.5, 3.3, 42.47], [-0.34, 1.5, 41.49], [0.33, 5.68, 41.49], [-1.8, 5.39, 40.55], [1.79, 5.39, 40.53], [-1.49, 3.24, 39.56], [1.49, 3.94, 39.56], [-0.3, 5.74, 38.62], [0.3, 1.44, 38.62], [-0.0, 3.59, 37.64], [-0.0, 7.19, 37.64], [2.14, 3.89, 36.66], [-2.15, 3.29, 36.66], [-0.35, 5.09, 35.74], [0.34, 2.09, 35.74], [1.79, 5.39, 34.76], [-1.8, 5.39, 34.76], [2.1, 3.24, 33.78], [-2.1, 3.94, 33.78], [-0.3, 2.14, 32.87], [0.3, 5.04, 32.86], [-0.0, 7.19, 31.88], [-0.0, 3.59, 31.88], [-1.45, 3.89, 30.9], [1.44, 3.29, 30.9], [-0.34, 1.46, 29.98], [0.34, 5.73, 29.98], [1.79, 1.79, 29.0], [1.79, 5.39, 29.02], [-1.44, 3.24, 28.06], [1.43, 3.95, 28.06], [-0.26, 5.84, 27.05], [0.25, 1.35, 27.05], [-0.0, 3.59, 26.18], [3.59, 3.59, 25.95], [2.0, 3.71, 25.08], [-2.0, 3.48, 25.08]], "largest_force_eV_per_A": 0.075}, "notes_on_the_results": {"warnings": ["In the slab of CaMoO₄, the elements' potentials have shifted from the bulk's by amounts that differ by 0.27 eV, and their mean places its edges."]}, "run_times": ["structure search with the learned potential PET-MAD and D3 (84 atoms): 215 s on 16 vCPUs (AMD EPYC).", "r²SCAN+rVV10 potentials and edges of a bulk crystal in our DFT code, 2 runs (6 to 12 atoms): 4 to 6 s each on 16 vCPUs (AMD EPYC).", "HSE06 band edges of a bulk crystal in our DFT code, 2 runs (6 to 12 atoms): 6 to 10 s each on 16 vCPUs (AMD EPYC).", "r²SCAN+rVV10 relaxation of a slab in our DFT code, 3 runs (42 to 84 atoms): 25 to 119 s each on 16 vCPUs (AMD EPYC, Intel Xeon).", "r²SCAN+rVV10 single point of a slab in our DFT code, 3 runs (42 to 84 atoms): 20 to 108 s each on 16 vCPUs (AMD EPYC, Intel Xeon)."]}